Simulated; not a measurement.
{"reaction": "AlH(CH3)2 + SiH3N(CH3)2 → AlH(N(CH3)2)(CH3) + SiH3CH3", "what": "Exchange of ligands in the gas: CH3 on Al changes places with N(CH3)2 on the Si of SiH3N(CH3)2.", "about": "One reaction of two uncharged molecules in the gas. The first is a precursor for atomic layer or chemical vapour deposition, a fragment of one or the product of its earlier exchanges, and the other a co-reactant, etchant, by-product or radical that it may meet. Such reactions run where doses overlap, and are only analogues of those on a surface. The reaction was listed by rule, so the same pair may react faster in another way, and its molecules may never have been made. Each is taken as a monomer, though some, such as BH3 and many of Al's, dimerise. Formulas show which atoms are joined, and no multiple bonds.", "method": {"program": "PySCF 2.15.1, in Gaussian basis sets with density fitting. Elements beyond Kr have scalar-relativistic core potentials, and lighter ones no relativity.", "search": "The learned potential OrbMol-v2 searched each molecule's shapes, conformers and spins. It sought the path from random guesses with the bonds half made, and by drawing the free molecules together, and followed each saddle down on both sides. Isomers of one complex are taken to interconvert freely.", "structures": "The lowest few forms of each molecule and the lowest path's saddles were relaxed in ωB97X-D3(BJ), in def2-TZVP with def2-SVP on C and H. So were that path's intermediates, and the reactants' complex and the deepest one where the potential binds them by over 34 kJ/mol, in one whole spin. That functional also gave the harmonic vibrations (by finite differences), the dipoles, the Mayer bond orders and the Hirshfeld charges, whose free atoms are spherical, spin-restricted Hartree–Fock ones.", "energies": "Single points on those structures in def2-TZVPD, with no counterpoise correction. ωB97M-V is the main method, and each molecule has the spin that is lowest in it. Open shells are unrestricted, and so is a singlet saddle, pair's complex or molecule with a partly filled d shell, where ωB97X-D3(BJ) finds that lower. Those states were tested for stability only in that functional, from which the others start. The d⁰ molecules of Cr, Ru and Os were tested too, unless a doubt says otherwise, but are taken as open shells only where all four functionals prefer that by 8 kJ/mol or more, since exact exchange favours it. Other singlet molecules are restricted and untested. r²SCAN has no exact exchange, and usually puts barriers too low. Spin–orbit coupling is left out, but for the levels of free O, OH and halogen atoms, which are from separate first-order PBE0 runs in our DFT code.", "CCSD(T)": "On restricted Hartree–Fock orbitals with a frozen core, in def2-TZVPP, plus MP2's change on going to def2-QZVPP. It isn't extrapolated to a complete basis. Transition metals' outer s and p shells, and the d shells of Ga to Br and In to I, are correlated in these valence bases with no counterpoise correction, which overbinds their saddles and complexes (by up to 26 kJ/mol, or 39%, in a few tests in MP2).", "thermal_terms": "Ideal gases at 1 bar, of rigid rotors with unscaled harmonic vibrations, each in one conformer. The entropy of modes under about 100 cm⁻¹ is damped by Grimme's formula. All the methods share these terms.", "rates": "Transition-state theory from the free reactants over each saddle, with Eckart's tunnelling. That is in series with their meeting, as hard spheres 5 Å across, and with the products' parting, by detailed balance with such a meeting (or for a single product, with its falling apart at kT/h). They're forward rates, in the limit of high pressure, with any complex in a steady state. An error of 10 kJ/mol changes one eightfold at 300 °C. The shared entropies' error can be tenfold too, and isn't in the spread."}, "known_errors": ["Against measurements on small molecules, ωB97M-V missed three of our five marks. Its reaction enthalpies are off by 7 kJ/mol on average (8%) in 27 cases with no transition metal, which passed, and by 20 (24%) in 14 with one, which missed. Its 16 rates of abstraction are off threefold on average, which passed. Its 12 other rates are off twentyfold, and their changes between like cases by 106%, which missed. The worst are its only two of transition metals: Ti(NMe2)4 with NH3 is ten million times too slow, for no known reason, and Fe(CO)4 with H2, which changes spin, 20,000 times too fast. Its 20 activation energies are off by 7 kJ/mol (42%), which missed. In that order CCSD(T), which lacks that Ti case, is off by 6%, 16%, elevenfold, eightfold and 21%. Four more cases have no calculated rate. Nearly all the rates are of silanes and germanes, and none is of Mo, W, Ru, Rh or Ir, nor of an exchange between centres, a silylation, an addition to an oxo or a transfer of O.", "In 47 random cases with a rate, most of them small, a separate search from other random starts gave one over ten times higher in 1 (2%), by 300,000 times, and over ten times lower in 2.", "DFT refines only the potential's lowest saddle for a stage, unless that fails. "], "molecules": {"AlH(CH3)2": {"spin": "singlet", "reacting_bonds": ["Al–C 1.95 Å, order 1.06"], "charges_e": ["Al +0.55"], "dipole_D": 0.75, "symmetry_number": 2}, "SiH3N(CH3)2": {"spin": "singlet", "reacting_bonds": ["Si–N 1.72 Å, order 1.11"], "charges_e": ["Si +0.34"], "dipole_D": 1.06, "symmetry_number": 1}, "AlH(N(CH3)2)(CH3)": {"spin": "singlet", "reacting_bonds": ["Al–N 1.78 Å, order 1.17"], "charges_e": ["Al +0.53"], "dipole_D": 0.88, "symmetry_number": 1}, "SiH3CH3": {"spin": "singlet", "reacting_bonds": ["Si–C 1.87 Å, order 1.10"], "charges_e": ["Si +0.31"], "dipole_D": 0.83, "symmetry_number": 3}}, "reaction_enthalpy_at_298_K_kJ_mol": {"ωB97M-V": -49.5, "PW6B95-D3(BJ)": -51.1, "PBE0-D3(BJ)": -50.7, "r²SCAN-D4": -54.0, "CCSD(T)": -52.3, "range": "4.5 kJ/mol, 9% of their mean size", "signs": "agree"}, "of_which_zero_point_kJ_mol": 4.1, "reaction_entropy_at_298_K_J_mol_K": -26.3, "ωB97M-V_reaction_free_energy_at_1_bar_kJ_mol": {"100 °C": -40.1, "200 °C": -37.9, "300 °C": -35.8, "400 °C": -33.7}, "paths": [{"whole_spin": "singlet", "tries": 128, "path": "The lowest found. A lower one may exist.", "stages": [{"saddle_between": "the reactants' complex and the products' complex, by descents on the potential, whose saddle is like this one", "imaginary_mode_cm-1": "292i", "enthalpy_over_the_free_reactants_at_298_K_kJ_mol": {"ωB97M-V": 4.7, "PW6B95-D3(BJ)": 1.1, "PBE0-D3(BJ)": -2.9, "r²SCAN-D4": -2.9, "CCSD(T)": 6.9, "range": "9.8 kJ/mol, of values near zero", "signs": "differ"}, "of_which_zero_point_kJ_mol": 13.7, "entropy_at_298_K_J_mol_K": -217.8, "parting": ["Al–C 2.16 Å, order 0.53", "Si–N 1.96 Å, order 0.62"], "forming": ["Al–N 1.90 Å, order 0.65", "Si–C 2.15 Å, order 0.67"], "other_bonds_between_the_two": ["Al–Si 2.76 Å, order 0.16"], "charge_on_the_first_reactants_atoms_e": 0.0, "structure_Å": "Al 0.00 0.00 0.00; C 1.78 0.75 -0.34; H 2.54 -0.05 -0.37; H 2.10 1.48 0.42; H 1.82 1.26 -1.32; C -1.35 1.55 0.65; H -1.22 2.31 1.44; H -0.63 1.91 -0.12; H -2.34 1.70 0.19; H -0.78 -0.82 -1.12; C 0.75 -0.20 2.71; H 1.79 -0.52 2.53; H 0.73 0.90 2.63; H 0.45 -0.48 3.73; N -0.16 -0.79 1.72; C -0.17 -2.25 1.85; H -0.60 -2.55 2.82; H -0.78 -2.69 1.05; H 0.85 -2.66 1.78; Si -1.96 -0.05 1.95; H -3.05 0.95 2.22; H -1.86 -0.54 3.38; H -2.61 -1.06 1.07"}], "lowest_complexes_found": [{"what": "the reactants' complex", "enthalpy_over_the_free_reactants_at_298_K_kJ_mol": {"ωB97M-V": -101.5, "PW6B95-D3(BJ)": -98.3, "PBE0-D3(BJ)": -99.5, "r²SCAN-D4": -101.1, "range": "3.2 kJ/mol, 3% of their mean size", "signs": "agree"}, "entropy_at_298_K_J_mol_K": -196.7, "parting": ["Al–C 1.97 Å, order 1.05", "Si–N 1.79 Å, order 0.88"], "forming": ["Al–N 2.06 Å, order 0.44", "Si–C 3.86 Å, order 0.00"], "charge_on_the_first_reactants_atoms_e": -0.29}]}], "rates": {"°C": [100, 200, 300, 400], "log10_rate_constant_cm3_per_molecule_and_s": {"ωB97M-V": [-18.3, -17.9, -17.6, -17.4], "PW6B95-D3(BJ)": [-17.8, -17.5, -17.3, -17.1], "PBE0-D3(BJ)": [-17.3, -17.1, -16.9, -16.8], "r²SCAN-D4": [-17.3, -17.1, -16.9, -16.8], "CCSD(T)": [-18.6, -18.2, -17.8, -17.5], "range": [1.3, 1.1, 0.9, 0.7]}, "ωB97M-V_log10_chance_per_collision": [-8.9, -8.6, -8.3, -8.1], "ωB97M-V_limited_at_300_°C_by": "a saddle", "ωB97M-V_tunnelling_factor_at_the_highest_saddle": [1.1, 1.0, 1.0, 1.0]}, "doubts": ["Some of these results are doubtful; see the notes after them."], "notes_on_the_results": {"doubts": ["Its highest saddle lies below the free reactants in electronic energy, where transition-state theory overstates the rate. No barrier was sought on the way into the complex before it."]}, "run_times": ["search over shapes, conformers and spins, with the learned potential OrbMol-v2, 4 runs (8 to 15 atoms): 14 to 47 s each on 4 vCPUs (AMD EPYC, Intel Xeon).", "ωB97X-D3(BJ) relaxations and vibrations, and single points in four functionals, in PySCF, 3 runs (8 to 13 atoms): 72 to 245 s each on 4 vCPUs (AMD EPYC).", "ωB97X-D3(BJ) relaxations and vibrations, and single points in four functionals, in PySCF (15 atoms): 283 s on 8 vCPUs (Intel Xeon).", "search for a reaction's path, with the learned potential OrbMol-v2, 2 runs (23 atoms): 746 to 829 s each on 16 vCPUs (AMD EPYC).", "ωB97X-D3(BJ) saddle search and vibrations, and single points in four functionals, in PySCF (23 atoms): 1,268 s on 8 vCPUs (AMD EPYC).", "ωB97X-D3(BJ) relaxation of a complex, its vibrations, and single points in four functionals, in PySCF (23 atoms): 1,306 s on 8 vCPUs (AMD EPYC).", "CCSD(T) in a triple-zeta basis, and MP2 in that and a quadruple-zeta one, in PySCF (23 atoms): 2,500 s on 32 vCPUs (AMD EPYC).", "CCSD(T) in a triple-zeta basis, and MP2 in that and a quadruple-zeta one, in PySCF, 2 runs (8 to 10 atoms): 39 to 158 s each on 4 vCPUs (AMD EPYC).", "CCSD(T) in a triple-zeta basis, and MP2 in that and a quadruple-zeta one, in PySCF (13 atoms): 349 s on 8 vCPUs (AMD EPYC).", "CCSD(T) in a triple-zeta basis, and MP2 in that and a quadruple-zeta one, in PySCF (15 atoms): 472 s on 16 vCPUs (AMD EPYC)."]}